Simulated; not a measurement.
{"material": "amorphous Si₅₇Y₃₀Sc₁₃ oxynitride with 23% N", "family": "silicate, aluminate and oxynitride glasses", "design": {"Al": 0, "Mg": 0, "Sr": 0, "La": 0, "Y": 30, "Sc": 13, "Ta": 0, "Ti": 0, "nitrogen": 23}, "nominal_atomic_percent": {"Si": 21.92, "Y": 11.53, "Sc": 5.0, "O": 47.4, "N": 14.16}, "method": "One small cell of this glass, which a learned potential quenched from the melt. r²SCAN in the DFT code relaxed the atoms without spin, in a cell whose volume the potential had set, and HSE06 was run on the result. A gap lies between a cell's highest filled and lowest empty levels at Γ, so tail and defect states count. The formation energy is from the elements' crystals and O₂ and N₂ molecules, with no correction. The quench is many orders of magnitude faster than any real melt's, and the glass has no hydrogen or pores, so a deposited film may be denser or lighter. This composition may crystallise, unmix or lose nitrogen when it is really melted.", "check_against_measurements": "None of these values has been checked against measurements.", "atoms_in_the_cell": {"N": 11, "O": 37, "Sc": 4, "Si": 17, "Y": 9}, "shows_crystalline_order": false, "formation_energy_ev_per_atom": -2.82, "r2scan_gap_ev": 3.221, "hse06_gap_ev": 4.145, "relaxation": {"converged": true, "steps": 7, "energy_change_ev": -0.148, "largest_force_left_ev_per_angstrom": 0.058}, "structure_from_the_learned_potential": {"cubic_cell_side_angstrom": 10.051, "positions_angstrom": {"N": [[3.483, 8.722, 9.354], [2.49, 2.491, 2.45], [4.194, 9.701, 6.743], [9.546, 9.875, 7.214], [7.339, 6.659, 0.977], [1.498, 4.906, 3.819], [5.424, 8.646, 1.394], [8.273, 4.26, 5.362], [8.879, 2.464, 7.516], [6.908, 0.332, 7.134], [7.716, 9.14, 9.536]], "O": [[8.985, 5.85, 2.996], [0.726, 0.195, 2.41], [0.114, 4.785, 7.352], [3.375, 4.885, 1.883], [0.706, 5.014, 1.266], [2.297, 3.524, 9.938], [3.194, 0.372, 1.349], [0.959, 8.276, 8.843], [7.444, 4.557, 7.936], [2.466, 6.181, 9.723], [5.454, 1.109, 4.832], [6.0, 6.074, 4.352], [9.858, 7.927, 1.636], [7.895, 1.058, 1.906], [0.243, 7.244, 5.036], [4.877, 4.034, 9.154], [7.215, 3.313, 0.456], [2.776, 3.751, 7.219], [7.849, 8.225, 3.162], [0.969, 1.845, 6.088], [8.688, 1.538, 4.885], [2.141, 0.576, 8.027], [0.271, 0.759, 9.641], [5.471, 1.886, 1.799], [7.819, 7.747, 7.042], [2.722, 7.116, 7.285], [3.291, 7.128, 4.572], [4.793, 5.395, 6.745], [3.836, 3.674, 4.408], [5.961, 8.681, 5.065], [4.488, 1.21, 9.1], [9.591, 3.307, 3.013], [5.16, 2.853, 6.872], [7.134, 3.115, 3.296], [5.754, 7.052, 9.116], [2.659, 0.156, 4.0], [2.934, 7.904, 1.907]], "Sc": [[4.482, 7.398, 6.133], [3.853, 2.342, 0.697], [9.285, 9.859, 1.012], [6.597, 5.273, 9.576]], "Si": [[3.721, 0.006, 8.313], [2.742, 3.922, 3.241], [2.168, 0.883, 2.61], [2.201, 4.945, 0.647], [6.999, 2.428, 1.772], [8.545, 3.041, 4.211], [9.468, 1.341, 6.358], [8.709, 4.092, 7.016], [0.698, 9.825, 8.413], [2.416, 7.515, 8.811], [0.181, 4.79, 2.799], [3.794, 8.918, 0.96], [7.947, 9.184, 7.782], [6.564, 7.994, 0.137], [8.503, 7.15, 2.07], [5.714, 10.035, 6.031], [4.325, 4.095, 7.602]], "Y": [[1.055, 2.832, 8.263], [6.339, 9.937, 3.112], [6.654, 2.165, 8.443], [3.205, 1.635, 5.574], [4.624, 6.719, 2.843], [1.569, 5.771, 5.919], [8.028, 6.966, 5.074], [5.876, 4.054, 5.091], [1.393, 8.241, 3.508]]}}, "structure_relaxed_by_dft": {"cubic_cell_side_angstrom": 10.051, "positions_angstrom": {"N": [[3.48, 8.724, 9.367], [2.463, 2.513, 2.426], [4.193, 9.701, 6.737], [9.531, 9.867, 7.18], [7.302, 6.659, 1.004], [1.492, 4.892, 3.834], [5.431, 8.67, 1.394], [8.283, 4.28, 5.36], [8.842, 2.471, 7.512], [6.894, 0.309, 7.143], [7.74, 9.135, 9.54]], "O": [[9.011, 5.872, 3.002], [0.726, 0.19, 2.379], [0.123, 4.763, 7.346], [3.379, 4.901, 1.894], [0.71, 5.011, 1.269], [2.323, 3.545, 9.918], [3.197, 0.383, 1.374], [0.964, 8.253, 8.781], [7.447, 4.605, 7.912], [2.453, 6.195, 9.741], [5.43, 1.081, 4.829], [5.942, 6.105, 4.443], [9.824, 7.952, 1.624], [7.881, 1.061, 1.889], [0.234, 7.278, 5.047], [4.895, 4.011, 9.177], [7.262, 3.341, 0.465], [2.812, 3.637, 7.213], [7.828, 8.218, 3.17], [0.944, 1.867, 6.112], [8.689, 1.557, 4.881], [2.14, 0.557, 7.988], [0.276, 0.723, 9.603], [5.479, 1.911, 1.793], [7.816, 7.731, 7.061], [2.782, 7.082, 7.289], [3.296, 7.134, 4.567], [4.783, 5.346, 6.773], [3.86, 3.675, 4.385], [5.978, 8.659, 5.091], [4.476, 1.188, 9.114], [9.585, 3.306, 3.001], [5.21, 2.826, 6.896], [7.117, 3.114, 3.307], [5.77, 7.084, 9.1], [2.608, 0.182, 4.007], [2.959, 7.907, 1.919]], "Sc": [[4.533, 7.327, 6.085], [3.86, 2.327, 0.692], [9.281, 9.872, 0.983], [6.583, 5.316, 9.531]], "Si": [[3.713, 10.045, 8.307], [2.745, 3.927, 3.249], [2.148, 0.908, 2.613], [2.205, 4.945, 0.652], [7.008, 2.449, 1.768], [8.536, 3.055, 4.208], [9.443, 1.346, 6.363], [8.704, 4.096, 7.012], [0.698, 9.803, 8.357], [2.43, 7.509, 8.798], [0.18, 4.789, 2.803], [3.797, 8.933, 0.971], [7.945, 9.171, 7.785], [6.574, 8.006, 0.144], [8.488, 7.148, 2.075], [5.71, 10.018, 6.029], [4.336, 4.037, 7.628]], "Y": [[1.032, 2.839, 8.253], [6.349, 9.953, 3.125], [6.695, 2.133, 8.461], [3.194, 1.596, 5.627], [4.67, 6.74, 2.829], [1.533, 5.822, 5.907], [8.019, 7.0, 5.1], [5.88, 4.069, 5.135], [1.373, 8.259, 3.477]]}}, "run_times": ["a learned potential's quench at 7 K/ps in LAMMPS, 4 melts to a run, 4 runs (398 atoms): 3,213 to 4,668 s each on 4 vCPUs (AMD EPYC, Intel Xeon).", "a learned potential's quench of 6 small cells in LAMMPS (78 atoms): 238 s on 4 vCPUs (Intel Xeon).", "r²SCAN relaxation, 6 runs (78 atoms): 22 to 71 s each on 16 vCPUs (AMD EPYC, Intel Xeon).", "r²SCAN single point, 6 runs (78 atoms): 5 to 10 s each on 16 vCPUs (AMD EPYC, Intel Xeon).", "HSE06 single point, 6 runs (78 atoms): 12 to 39 s each on 16 vCPUs (AMD EPYC, Intel Xeon)."]}